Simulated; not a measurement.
{"property": "local vibrational modes of a defect", "host": "α-quartz SiO₂", "formula": "SiO2", "defect": "F on a site of O paired with P on a site of Si", "symbol": "F_O–P_Si", "charge": "0", "space_group_of_the_host": "P3_221", "series": ["Local modes of F on a site of O paired with another defect, in α-quartz SiO₂", "Local modes of F_O–P_Si in α-quartz SiO₂, by charge", "Local modes of F_O–P_Si(0) across hosts"], "method": "Every value is calculated by DFT, and not measured, in the plane-wave PAW program VASP 6.6.1, and is in the meta-GGA r²SCAN unless it's under another method's name. The cell has 72 sites, on the lattice of r²SCAN in our DFT code, with one mean-value k-point, a cutoff of 500 eV and the PAW files F_GW_new, O_GW_new, P_GW and Si. Each run began with a rough one in PBEsol. The form and spin that it starts from were the lowest at this charge in HSE06, in a search of many sites, shapes and spins in our DFT code, on an earlier build, in which this charge is stable for some Fermi levels. That leaves out states whose carrier spreads into the host's bands. Such a search misses a lower form in about 4% of cases. r²SCAN relaxed that start, and moved each light atom (P#1 and F#2) by ±0.02 Å along three axes. The other force constants began as the perfect supercell's in r²SCAN, with guessed springs for new bonds. Those that a local mode needs were then calculated, by further moves along it, until at least 95% of it lay along calculated moves. That analysis is by our own code. To compare methods, the screened hybrid HSE06 and the GGAs PBEsol and RPBE were each set to relax the defect in that cell, and to move it there along the highest of those modes, up to three (only the highest of a degenerate set), allowing for a small change in their shape. All keep that one lattice. Each method's own would change its values. There is no dispersion term, spin–orbit coupling, temperature or zero-point expansion of the lattice.", "lab_check": "For modes of heavier atoms, r²SCAN passed a check against 45 measured lines in semiconductors, with none in an oxide. It found no mode for one. Its harmonic values of the rest were 2.0% off on average and 9% at worst, and its changes between defects in one host were 8% off, with the right sign in 269 of the 270 that were over 3%. HSE06 was about 2% off, and PBEsol and RPBE 3 to 4% too low. Over both H and heavier atoms, 45 isotope shifts were 4.6% off. Most of the measured lines were read in abstracts, reviews and tables, and no mode in a gap of the host's bands was among them.", "known_error": "In 95 defects in oxides, nitrides and other crystals with wide gaps, a cell of about twice this size changed local modes by 0.5% on average and 2.6% at most, but for one that relaxed otherwise. A 2×2×2 k-mesh changed those of about 120 defects by 0.2% on average and 3% at most. Harder PAW files at 950 eV changed 115 defects' modes by 0.5% on average and 7% at most. Moving every atom changed three defects' by at most 0.2%. A mode near a band's edge can count as local in one cell and not in another, and one can be missed if it's weakly localised, above all in a gap, or if it lies mostly on a displaced neighbour. Under 1,000 cm⁻¹ HSE06's values, which come from its forces, are now and then rough. ", "definitions": "A local mode here lies outside the perfect crystal's phonon bands (over 1% above their top, or in a gap and 2.5% clear of them), and has at least 30% of its kinetic energy on the light atoms and their neighbours. The defect's other atoms may have modes of their own, which are given apart, and only where they were calculated and lie over 2% above the bands. The point group is that of the atoms within about 3 Å of the defect, to 0.05 Å. Modes that it makes degenerate are given as one, at their mean, since the cell's shape and its k-points can split them, and can lower the point group too. Wavenumbers are harmonic unless they're called anharmonic, and are for each element's commonest isotope. Whether a mode shows in infrared absorption or Raman scattering isn't calculated. A light atom's force constants and own wavenumbers are with every other atom held, along its three principal axes, and aren't lines of a spectrum. Its quartiles are those of the wavenumbers among which its kinetic energy along that axis is shared once all atoms move. Inside the host's bands these are rough, since they rest mostly on the perfect crystal's force constants, and are no sharp lines. A small v is a vacancy.", "structure_in_r²SCAN": {"shape": "One P lies between the sites, with 3 O at 1.60 to 1.64 Å. One F lies 0.33 Å from a 2-fold site of O, with 1 Si at 1.58 Å. A 4-fold site of Si is empty, 1.36 Å from the P and 1.85 Å from the F. Those two atoms are 3.21 Å apart.", "point_group": "C1", "atoms_Å": {"P#1": "0.000 0.000 0.000", "F#2": "-0.476 2.845 -1.404", "Si#3": "-1.514 3.260 -2.513", "O#4": "-1.248 0.951 0.321", "O#5": "1.222 1.073 0.151", "O#6": "-0.095 -0.057 -1.634", "Si#7": "0.860 -1.103 -2.451", "Si#8": "2.413 0.811 1.237"}, "largest_force_left_eV/Å": 0.005}, "electrons_in_r²SCAN": {"net_spin_μB": 0, "least_gap_within_one_spin_at_the_k_point_eV": 5.18, "energies_of_other_net_spins_above_it_unrelaxed_eV": {"2 μB": 4.86}}, "top_of_the_host's_phonon_bands_in_r²SCAN": "1226 cm⁻¹, from the force constants of a perfect cell of 144 sites. Those lack the long-range field of the longest longitudinal optical waves, which may lie higher, or in a gap. Without that field a gap among the optical bands can also close, and a mode in it then isn't listed.", "local_modes": [{"r²SCAN_wavenumber_cm⁻¹": 960, "degeneracy": 1, "lies": "in the gap between the host's phonon bands, from 861 to 1062 cm⁻¹", "motion": "It's mostly a motion of other atoms, with under a tenth of its kinetic energy on P#1 and F#2.", "shares_of_its_kinetic_energy": {"O#5": 0.28, "O#4": 0.15, "O#6": 0.15, "Si#8": 0.1, "Si#7": 0.06, "F#2": 0.05, "Si#3": 0.05, "P#1": 0.04}, "moves_for_a_longest_of_1": {"P#1": "0.22 -0.06 -0.10", "F#2": "0.25 -0.12 0.28", "Si#3": "-0.19 0.10 -0.22", "O#4": "-0.64 0.26 0.26", "O#5": "-0.81 -0.08 -0.58", "O#6": "-0.26 0.42 0.54", "Si#7": "0.18 -0.23 -0.20", "Si#8": "0.35 -0.06 0.30"}, "changes_of_bonds_with_those_moves": {"P#1–O#4": 0.94, "P#1–O#5": -0.83, "P#1–O#6": -0.63, "F#2–Si#3": 0.7}, "by_method_cm⁻¹": {"r²SCAN": 960, "HSE06": 976, "PBEsol": 938, "RPBE": 922}, "methods'_range_as_%_of_their_mean": 5.7}, {"r²SCAN_wavenumber_cm⁻¹": 943, "degeneracy": 1, "lies": "in the gap between the host's phonon bands, from 861 to 1062 cm⁻¹", "motion": "It mainly stretches Si#3–F#2.", "shares_of_its_kinetic_energy": {"F#2": 0.43, "Si#3": 0.38, "O#5": 0.05, "O#6": 0.03}, "moves_for_a_longest_of_1": {"P#1": "-0.06 -0.04 0.06", "F#2": "0.65 -0.28 0.71", "Si#3": "-0.52 0.21 -0.54", "O#4": "0.14 -0.01 -0.08", "O#5": "0.30 0.08 0.19", "O#6": "0.08 -0.12 -0.22", "Si#7": "-0.07 0.05 0.06", "Si#8": "-0.11 0.00 -0.10"}, "changes_of_bonds_with_those_moves": {"P#1–O#4": -0.16, "P#1–O#5": 0.35, "P#1–O#6": 0.27, "F#2–Si#3": 1.78}, "direction_of_F#2's_move": "45° from the c axis", "isotopes_in_r²SCAN": [{"change": "³⁰Si in place of ²⁸Si at Si#3", "wavenumber_cm⁻¹": 930, "shift_cm⁻¹": -12.8}], "by_method_cm⁻¹": {"r²SCAN": 943, "HSE06": 958, "PBEsol": 924, "RPBE": 910}, "methods'_range_as_%_of_their_mean": 5.2}, {"r²SCAN_wavenumber_cm⁻¹": 917, "degeneracy": 1, "lies": "in the gap between the host's phonon bands, from 861 to 1062 cm⁻¹", "motion": "It's mostly a motion of other atoms, with under a tenth of its kinetic energy on P#1 and F#2.", "shares_of_its_kinetic_energy": {"O#6": 0.39, "O#5": 0.24, "Si#7": 0.17, "Si#8": 0.11}, "moves_for_a_longest_of_1": {"P#1": "0.03 0.06 0.12", "O#4": "0.09 0.00 0.03", "O#5": "-0.65 -0.02 -0.45", "O#6": "0.48 -0.53 -0.70", "Si#7": "-0.26 0.33 0.30", "Si#8": "0.29 -0.03 0.28"}, "changes_of_bonds_with_those_moves": {"P#1–O#5": -0.62, "P#1–O#6": 0.81}, "by_method_cm⁻¹": {"r²SCAN": 917, "HSE06": 933, "PBEsol": 896, "RPBE": 878}, "methods'_range_as_%_of_their_mean": 6.0}], "light_atoms_in_r²SCAN": [{"atom": "P#1", "neighbours_Å": {"O#4": 1.601, "O#5": 1.634, "O#6": 1.638}, "principal_axes": [{"axis": "-0.84 0.54 0.12", "force_constant_eV/Å²": 37.5, "own_wavenumber_cm⁻¹": 573, "quartiles_cm⁻¹": [180, 540, 740]}, {"axis": "-0.09 -0.35 0.93", "force_constant_eV/Å²": 32.9, "own_wavenumber_cm⁻¹": 538, "quartiles_cm⁻¹": [230, 390, 780]}, {"axis": "0.54 0.77 0.34", "force_constant_eV/Å²": 31.5, "own_wavenumber_cm⁻¹": 526, "quartiles_cm⁻¹": [220, 340, 780]}]}, {"atom": "F#2", "neighbours_Å": {"Si#3": 1.575}, "principal_axes": [{"axis": "-0.64 0.30 -0.70", "force_constant_eV/Å²": 37.1, "own_wavenumber_cm⁻¹": 729, "quartiles_cm⁻¹": [340, 770, 940]}, {"axis": "0.74 0.49 -0.47", "force_constant_eV/Å²": 3.94, "own_wavenumber_cm⁻¹": 238, "quartiles_cm⁻¹": [130, 190, 290]}, {"axis": "-0.21 0.82 0.53", "force_constant_eV/Å²": 3.51, "own_wavenumber_cm⁻¹": 224, "quartiles_cm⁻¹": [120, 150, 260]}]}], "bonds_by_method_Å": {"mean from P#1 to O#4, O#5 and O#6": {"r²SCAN": 1.624, "HSE06": 1.619, "PBEsol": 1.636, "RPBE": 1.647}, "F#2–Si#3": {"r²SCAN": 1.575, "HSE06": 1.57, "PBEsol": 1.583, "RPBE": 1.591}}, "host_crystal": {"primitive_cell_Å": ["4.9192 0.0000 0.0000", "-2.4596 4.2602 0.0000", "0.0000 0.0000 5.4160"], "supercell_matrices": {"72 sites": [[-1, -2, -1], [1, 2, -1], [2, 0, -1]]}}, "run_times": ["r²SCAN relaxation, force constants and local modes, in VASP, in the small cell (72 atoms): 2,820 s on 16 vCPUs (AMD EPYC).", "HSE06 relaxation and displacements, in VASP, in the small cell (72 atoms): 4,711 s on 16 vCPUs (Intel Xeon).", "PBEsol relaxation and displacements, in VASP, in the small cell (72 atoms): 668 s on 16 vCPUs (AMD EPYC).", "RPBE relaxation and displacements, in VASP, in the small cell (72 atoms): 534 s on 16 vCPUs (AMD EPYC).", "r²SCAN single point at another spin, in VASP, in the small cell (72 atoms): 137 s on 16 vCPUs (Intel Xeon)."]}